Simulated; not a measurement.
{"material": "C2/m Al₂O₃(100) on Cmcm DyCl₃(001)", "family": "junctions of semiconductors and insulators", "design": {"substrate": "DyCl3", "film": "Al2O3 C2/m", "fit": 1}, "method": "One abrupt interface between two stoichiometric slabs in vacuum, at 0 K, with the film strained to the substrate. Indices are on the axes of each space group's standard setting. Each crystal was relaxed beforehand in r²SCAN+rVV10 in VASP. The learned potential PET-MAD ranked its faces and endings, and with D3 chose the arrangement, and but for magnetic metals and some other magnets set the film's thinning and inner displacements and each slab's far face, which DFT holds as they are. r²SCAN+rVV10 in our DFT code (PAW, 480 eV, dipole correction) relaxed up to 6 Å on each side of the interface, and the same atoms of each slab alone, for up to three pairs of endings. The values are those of the pair with the highest work of separation less the cost of its two cuts, which is the potential's less what the bare slabs gain in DFT. Band edges are those of the unstrained bulk crystals in HSE06, plus any spin–orbit shift from r²SCAN in VASP, lined up by the atoms' potentials in each slab's middle, and followed to the interface along any field there.", "check_against_measurements": {"summary": "The valence offsets were compared with published measurements on 103 pairs, whatever face was measured, and the conduction offsets on 40, many of them derived from measured gaps. They were 0.91 and 0.93 eV off (root mean square). Half of the valence offsets were within 0.38 eV, but 19 missed by over 1 eV, and the worst by 3.9 eV. Sorted afterwards, those with a face that is said to be made neutral by a partly filled plane, or with a warning of a field, did no better than predicting no change, and those with a gap of over 6 eV were about 1.2 eV off. The work and the dipole are unchecked. About a fifth of the library was added after this comparison: most of its magnets, ordered alloys and semimetals, every crystal of over 24 atoms, and those with Pr, Nd or a noble gas.", "properties": {"valence offset": {"bar": "missed, with a mean error in a change of 0.92 eV, against a bar of 0.35 and 1.76 for predicting no change", "least_change_taken_as_resolved": "0.95 eV"}, "conduction offset": {"bar": "missed, with a mean error in a change of 0.70 eV, against a bar of 0.35 and 1.42 for predicting no change", "least_change_taken_as_resolved": "0.95 eV"}}}, "known_limit": "Where our DFT code holds a lanthanide's 4f shell in the core, it uses pslibrary's PAW files with an added f projector. That projector was set by agreement with VASP, so a repeat in VASP isn't wholly independent. Our DFT code often warns that a k-mesh, which is shifted off Γ, lacks the crystal's symmetry. For 107 bulk crystals with that warning, the HSE06 gaps were within 0.1 eV of VASP's. Its effect on the slabs is untested.", "warnings": ["The 4f electrons of Dy are held in the core, as for a trivalent atom, by pslibrary's PAW files with an added f projector that was set by agreement with VASP.", "Nothing tests how far the two crystals would react in time, or whether this interface could be grown. Other faces, endings or oxygen contents can give very different values."], "substrate": {"formula": "DyCl3", "space_group": "Cmcm", "lattice_lengths_A": [3.777, 11.799, 8.463], "face": "(001)", "cells_in_the_ending": 1, "outer_planes_before_relaxing": "Cl, DyCl at 1.6 Å", "on_the_relaxed_bare_face": "each element's outermost atom lies at a depth of 0.0 Å for Cl and 1.7 Å for Dy", "hse06_gap_eV": 4.78, "r2scan_rvv10_gap_without_spin_orbit_coupling_eV": 3.98, "spin_orbit_coupling_included": true, "bare_ionisation_energy_eV": 8.62, "bare_electron_affinity_eV": 3.83}, "film": {"formula": "Al2O3", "space_group": "C2/m", "lattice_lengths_A": [11.754, 2.903, 5.61], "face": "(100)", "cells_in_the_ending": 1, "outer_planes_before_relaxing": "AlO₂, Al at 0.9 Å, O₂ at 2.0 Å", "on_the_relaxed_bare_face": "each element's outermost atom lies at a depth of 0.0 Å for O and 0.3 Å for Al", "note": "The lattice lengths are the unstrained crystal's, and the bare levels the strained film's.", "hse06_gap_eV": 6.64, "r2scan_rvv10_gap_without_spin_orbit_coupling_eV": 5.57, "spin_orbit_coupling_included": false, "bare_ionisation_energy_eV": 7.89, "bare_electron_affinity_eV": 1.26}, "fit": "4 cells of Al₂O₃(100) on 3 of DyCl₃(001), with [02-1] along [310], in 66.8 Å² and 220 atoms; the film is strained by +1.6% and +1.0% in the plane and −1.1% along its normal", "values": {"valence_offset_eV": 0.84, "conduction_offset_eV": 2.7, "work_of_separation_J_per_m2": 0.22, "shortest_distance_across_A": 2.9, "interface_dipole_eV": 0.12, "alignment": "staggered (type II), with the lower conduction edge in DyCl₃ and the higher valence edge in Al₂O₃"}, "standard_errors": {}, "definitions": {"valence_offset_eV": "The film's valence edge less the substrate's.", "conduction_offset_eV": "The film's conduction edge less the substrate's.", "work_of_separation_J_per_m2": "The energy to part the interface into two relaxed slabs, with the film still strained.", "shortest_distance_across_A": "The shortest distance between an atom of the substrate and one of the film.", "interface_dipole_eV": "How far joining raises the film's levels against the substrate's, from where a common vacuum level puts them."}, "search": ["the learned potential PET-MAD, with D3's dispersion, relaxed 32 placings, and has a work of separation of 0.19 J/m² for this one", "DyCl₃ ends, before relaxing and in one cell of its face, in Cl, DyCl at 1.6 Å", "Al₂O₃ ends, before relaxing and in one cell of its face, in AlO₂, Al at 0.9 Å, O₂ at 2.0 Å", "the potential has no spin, and was given Y in place of Dy"], "other_endings": [], "bonding": "shortest distance across 2.90 Å (Al–Cl, the film's atom first); contacts within 1.17 times their covalent radii and 0.7 Å of both atoms' shortest: none", "structure": {"cell_A": [[5.665, 5.899, 0.0], [-5.665, 5.899, 0.0], [0.0, 0.0, 57.6]], "symbols": "Cl Dy Cl Cl Cl Dy Cl Cl Cl Dy Cl Cl Cl Dy Cl Cl Cl Dy Cl Cl Cl Dy Cl Cl Cl Dy Cl Cl Cl Dy Cl Cl Cl Dy Cl Cl Cl Dy Cl Cl Cl Dy Cl Cl Cl Dy Cl Cl Cl Dy Cl Cl Cl Dy Cl Cl Cl Dy Cl Cl O O Al Al O O Al Al O O O O Al Al O O Al Al O O O O Al Al O O Al Al O O O O Al Al O O Al Al O O O O Al Al O O Al Al O O O O Al Al O O Al Al O O O O Al Al O O Al Al O O O O Al Al O O Al Al O O O O Al Al O O Al Al O O O O Al Al O O Al Al O O O O Al Al O O Al Al O O O O Al Al O O Al Al O O O O Al Al O O Al Al O O O O Al Al O O Al Al O O O O Al Al O O Al Al O O O O Al Al O O Al Al O O", "substrate_atoms": 60, "positions_from_the_learned_potential_A": [[-0.0, 9.77, 6.99], [1.88, 8.81, 8.66], [-0.0, 6.9, 8.53], [-0.0, 10.08, 10.2], [1.89, 7.64, 11.32], [0.0, 8.93, 12.89], [-3.78, 4.89, 12.89], [1.89, 7.64, 14.44], [-0.0, 10.06, 15.57], [1.89, 8.77, 17.12], [0.0, 6.91, 17.12], [-0.0, 10.06, 18.67], [1.89, 7.64, 19.8], [0.0, 8.93, 21.35], [-3.78, 4.89, 21.35], [1.9, 7.64, 22.94], [0.0, 10.1, 23.99], [1.88, 8.85, 25.59], [-0.01, 6.97, 25.79], [0.02, 9.93, 27.15], [1.89, 3.87, 6.99], [-1.89, 8.81, 8.66], [-3.78, 6.9, 8.53], [1.89, 4.18, 10.2], [-1.89, 7.64, 11.32], [1.89, 3.03, 12.89], [3.78, 4.89, 12.89], [-1.89, 7.64, 14.44], [1.89, 4.16, 15.57], [-1.89, 8.77, 17.12], [-3.78, 6.91, 17.12], [1.89, 4.16, 18.67], [-1.89, 7.64, 19.8], [1.89, 3.03, 21.35], [3.78, 4.89, 21.35], [-1.89, 7.64, 22.93], [1.88, 4.2, 23.99], [-1.89, 8.88, 25.57], [-3.76, 6.96, 25.79], [1.86, 4.03, 27.15], [-1.89, 3.87, 6.99], [-0.0, 2.91, 8.66], [3.78, 6.9, 8.53], [-1.89, 4.18, 10.2], [0.0, 1.74, 11.32], [-1.89, 3.03, 12.89], [-0.0, 4.89, 12.89], [-0.0, 1.74, 14.44], [-1.89, 4.16, 15.57], [0.0, 2.87, 17.12], [3.78, 6.91, 17.12], [-1.89, 4.16, 18.67], [-0.0, 1.74, 19.8], [-1.89, 3.03, 21.35], [-0.0, 4.89, 21.35], [-0.01, 1.74, 22.94], [-1.89, 4.2, 24.04], [0.01, 2.95, 25.58], [3.78, 6.96, 25.83], [-1.88, 4.03, 27.21], [3.5, 6.82, 50.61], [-4.61, 6.82, 50.59], [2.28, 2.4, 50.36], [-0.56, 0.92, 49.8], [-0.58, 2.4, 48.81], [2.3, 2.4, 48.55], [-3.4, 6.82, 47.6], [-0.48, 2.4, 46.94], [0.69, 0.92, 46.85], [3.83, 6.82, 46.74], [-0.64, 2.4, 45.01], [2.48, 5.35, 44.87], [3.66, 6.83, 44.84], [0.9, 2.41, 44.09], [0.85, 0.93, 43.13], [3.78, 6.82, 42.99], [-1.94, 2.4, 42.03], [-4.69, 6.82, 41.28], [2.15, 2.4, 41.24], [-0.39, 11.26, 41.11], [0.8, 0.92, 39.37], [3.92, 6.83, 39.24], [-0.57, 2.4, 39.2], [-3.32, 6.83, 38.45], [2.29, 2.41, 37.49], [-0.44, 2.4, 37.35], [-0.5, 0.92, 36.39], [2.41, 8.3, 35.64], [3.59, 6.82, 35.6], [-4.62, 6.83, 35.47], [2.24, 2.4, 33.74], [-0.28, 11.26, 33.63], [0.88, 0.93, 33.55], [-1.86, 2.42, 32.86], [3.77, 6.84, 31.93], [-4.68, 6.83, 31.68], [-4.7, 5.36, 30.69], [3.79, 6.83, 30.12], [5.01, 5.36, 29.92], [2.57, 5.36, 29.89], [3.5, 3.87, 50.61], [1.05, 9.77, 50.59], [-3.39, 5.35, 50.36], [-0.56, 9.77, 49.8], [5.08, 5.35, 48.81], [-3.36, 5.35, 48.55], [-3.4, 3.87, 47.6], [-0.48, 11.25, 46.94], [0.69, 9.77, 46.85], [-1.84, 9.77, 46.74], [5.02, 5.35, 45.01], [-3.19, 8.3, 44.87], [3.66, 3.88, 44.84], [-4.76, 5.36, 44.09], [0.85, 9.78, 43.13], [-1.88, 9.77, 42.99], [3.73, 5.35, 42.03], [0.98, 9.77, 41.28], [-3.51, 5.35, 41.24], [-0.39, 8.31, 41.11], [0.8, 9.77, 39.37], [-1.75, 9.78, 39.24], [5.1, 5.35, 39.2], [-3.32, 3.88, 38.45], [-3.38, 5.36, 37.49], [-0.44, 11.25, 37.35], [-0.5, 9.77, 36.39], [2.41, 5.35, 35.64], [3.59, 3.87, 35.6], [1.05, 9.78, 35.47], [-3.42, 5.35, 33.74], [-0.28, 8.3, 33.64], [0.88, 9.78, 33.55], [3.8, 5.36, 32.88], [-1.9, 9.78, 31.94], [0.99, 9.77, 31.67], [0.97, 8.3, 30.68], [-1.87, 9.78, 30.13], [-0.65, 8.3, 29.9], [-3.09, 8.3, 29.87], [-2.17, 6.82, 50.61], [1.05, 6.82, 50.59], [2.28, 8.3, 50.36], [-0.56, 6.82, 49.8], [-0.58, 8.3, 48.81], [2.3, 8.3, 48.55], [2.26, 6.82, 47.6], [-0.48, 8.3, 46.94], [0.69, 6.82, 46.85], [-1.84, 6.82, 46.74], [-0.64, 8.3, 45.01], [-3.19, 5.35, 44.87], [-2.01, 6.83, 44.84], [0.9, 8.31, 44.09], [0.85, 6.83, 43.13], [-1.88, 6.82, 42.99], [-1.94, 8.3, 42.03], [0.98, 6.82, 41.28], [2.15, 8.3, 41.24], [-0.39, 5.36, 41.11], [0.8, 6.82, 39.37], [-1.75, 6.83, 39.24], [-0.57, 8.3, 39.2], [2.34, 6.83, 38.45], [2.29, 8.31, 37.49], [-0.44, 8.3, 37.35], [-0.5, 6.82, 36.39], [-3.25, 8.3, 35.64], [-2.07, 6.82, 35.6], [1.05, 6.83, 35.47], [2.24, 8.31, 33.74], [-0.29, 5.35, 33.62], [0.88, 6.83, 33.55], [-1.86, 8.3, 32.88], [-1.9, 6.83, 31.94], [0.99, 6.83, 31.68], [0.97, 5.36, 30.69], [-1.88, 6.83, 30.13], [-0.64, 5.37, 29.89], [-3.1, 5.37, 29.87], [-2.17, 3.87, 50.61], [1.05, 3.87, 50.59], [2.28, 5.35, 50.36], [-0.56, 3.87, 49.8], [-0.58, 5.35, 48.81], [2.3, 5.35, 48.55], [2.26, 3.87, 47.6], [-0.48, 5.35, 46.94], [0.69, 3.87, 46.85], [-1.84, 3.87, 46.74], [-0.64, 5.35, 45.01], [2.48, 8.3, 44.87], [-2.01, 3.88, 44.84], [0.9, 5.36, 44.09], [0.85, 3.88, 43.13], [-1.88, 3.87, 42.99], [-1.94, 5.35, 42.03], [0.98, 3.87, 41.28], [2.15, 5.35, 41.24], [-0.39, 2.41, 41.11], [0.8, 3.87, 39.37], [-1.75, 3.88, 39.24], [-0.57, 5.35, 39.2], [2.34, 3.88, 38.45], [2.29, 5.36, 37.49], [-0.44, 5.35, 37.35], [-0.5, 3.87, 36.39], [-3.25, 5.35, 35.64], [-2.07, 3.87, 35.6], [1.05, 3.88, 35.47], [2.24, 5.36, 33.74], [-0.29, 2.41, 33.63], [0.88, 3.88, 33.54], [-1.86, 5.34, 32.86], [-1.9, 3.88, 31.89], [0.98, 3.88, 31.67], [0.97, 2.4, 30.68], [-1.88, 3.88, 30.05], [-0.64, 2.39, 29.86], [2.56, 8.29, 29.84]], "relaxed_positions_A": [[-0.0, 9.77, 6.99], [1.88, 8.81, 8.66], [-0.0, 6.9, 8.53], [-0.0, 10.08, 10.2], [1.89, 7.64, 11.32], [0.0, 8.93, 12.89], [-3.78, 4.89, 12.89], [1.89, 7.64, 14.44], [0.0, 10.06, 15.57], [1.89, 8.77, 17.12], [0.0, 6.91, 17.12], [0.0, 10.06, 18.67], [1.89, 7.64, 19.8], [0.0, 8.93, 21.35], [-3.78, 4.89, 21.35], [1.89, 7.65, 22.93], [0.01, 10.1, 23.96], [1.88, 8.86, 25.56], [-0.01, 6.96, 25.76], [0.0, 9.93, 27.13], [1.89, 3.87, 6.99], [-1.89, 8.81, 8.66], [-3.78, 6.9, 8.53], [1.89, 4.18, 10.2], [-1.89, 7.64, 11.32], [1.89, 3.03, 12.89], [3.78, 4.89, 12.89], [-1.89, 7.64, 14.44], [1.89, 4.16, 15.57], [-1.89, 8.77, 17.12], [-3.78, 6.91, 17.12], [1.89, 4.16, 18.67], [-1.89, 7.64, 19.8], [1.89, 3.03, 21.35], [3.78, 4.89, 21.35], [-1.89, 7.64, 22.92], [1.88, 4.2, 23.96], [-1.89, 8.87, 25.53], [-3.76, 6.96, 25.76], [1.88, 4.03, 27.12], [-1.89, 3.87, 6.99], [-0.0, 2.91, 8.66], [3.78, 6.9, 8.53], [-1.89, 4.18, 10.2], [0.0, 1.74, 11.32], [-1.89, 3.03, 12.89], [0.0, 4.89, 12.89], [0.0, 1.74, 14.44], [-1.89, 4.16, 15.57], [0.0, 2.87, 17.12], [3.78, 6.91, 17.12], [-1.89, 4.16, 18.67], [0.0, 1.74, 19.8], [-1.89, 3.03, 21.35], [0.0, 4.89, 21.35], [-0.01, 1.74, 22.93], [-1.89, 4.2, 24.0], [0.01, 2.95, 25.56], [3.78, 6.96, 25.8], [-1.88, 4.03, 27.17], [3.5, 6.82, 50.62], [-4.61, 6.82, 50.6], [2.28, 2.4, 50.36], [-0.56, 0.92, 49.81], [-0.58, 2.4, 48.82], [2.3, 2.4, 48.55], [-3.4, 6.82, 47.61], [-0.48, 2.4, 46.94], [0.69, 0.92, 46.85], [3.83, 6.82, 46.74], [-0.64, 2.4, 45.01], [2.48, 5.35, 44.88], [3.66, 6.83, 44.84], [0.9, 2.41, 44.09], [0.85, 0.93, 43.13], [3.78, 6.82, 42.99], [-1.94, 2.4, 42.03], [-4.69, 6.82, 41.28], [2.15, 2.4, 41.24], [-0.39, 11.26, 41.11], [0.8, 0.92, 39.37], [3.92, 6.83, 39.24], [-0.57, 2.4, 39.21], [-3.32, 6.83, 38.46], [2.29, 2.41, 37.5], [-0.44, 2.4, 37.36], [-0.5, 0.92, 36.4], [2.41, 8.3, 35.65], [3.59, 6.82, 35.61], [-4.62, 6.83, 35.48], [2.24, 2.4, 33.74], [-0.28, 11.26, 33.62], [0.88, 0.93, 33.55], [-1.86, 2.41, 32.87], [3.76, 6.83, 31.93], [-4.68, 6.83, 31.68], [-4.7, 5.36, 30.69], [3.79, 6.83, 30.12], [5.02, 5.36, 29.91], [2.57, 5.36, 29.89], [3.5, 3.87, 50.62], [1.05, 9.77, 50.6], [-3.39, 5.35, 50.36], [-0.56, 9.77, 49.81], [5.08, 5.35, 48.82], [-3.36, 5.35, 48.55], [-3.4, 3.87, 47.61], [-0.48, 11.25, 46.94], [0.69, 9.77, 46.85], [-1.84, 9.77, 46.74], [5.02, 5.35, 45.01], [-3.19, 8.3, 44.88], [3.66, 3.88, 44.84], [-4.76, 5.36, 44.09], [0.85, 9.78, 43.13], [-1.88, 9.77, 42.99], [3.73, 5.35, 42.03], [0.98, 9.77, 41.28], [-3.51, 5.35, 41.24], [-0.39, 8.31, 41.11], [0.8, 9.77, 39.37], [-1.75, 9.78, 39.24], [5.1, 5.35, 39.21], [-3.32, 3.88, 38.46], [-3.38, 5.36, 37.5], [-0.44, 11.25, 37.36], [-0.5, 9.77, 36.4], [2.41, 5.35, 35.65], [3.59, 3.87, 35.61], [1.05, 9.78, 35.48], [-3.43, 5.35, 33.74], [-0.28, 8.3, 33.63], [0.89, 9.78, 33.55], [3.8, 5.36, 32.88], [-1.9, 9.78, 31.94], [0.99, 9.78, 31.67], [0.97, 8.3, 30.68], [-1.88, 9.78, 30.13], [-0.65, 8.3, 29.9], [-3.09, 8.3, 29.87], [-2.17, 6.82, 50.62], [1.05, 6.82, 50.6], [2.28, 8.3, 50.36], [-0.56, 6.82, 49.81], [-0.58, 8.3, 48.82], [2.3, 8.3, 48.55], [2.26, 6.82, 47.61], [-0.48, 8.3, 46.94], [0.69, 6.82, 46.85], [-1.84, 6.82, 46.74], [-0.64, 8.3, 45.01], [-3.19, 5.35, 44.88], [-2.01, 6.83, 44.84], [0.9, 8.31, 44.09], [0.85, 6.83, 43.13], [-1.88, 6.82, 42.99], [-1.94, 8.3, 42.03], [0.98, 6.82, 41.28], [2.15, 8.3, 41.24], [-0.39, 5.36, 41.11], [0.8, 6.82, 39.37], [-1.75, 6.83, 39.24], [-0.57, 8.3, 39.21], [2.34, 6.83, 38.46], [2.29, 8.3, 37.5], [-0.44, 8.3, 37.36], [-0.5, 6.82, 36.4], [-3.25, 8.3, 35.65], [-2.07, 6.82, 35.61], [1.05, 6.83, 35.48], [2.24, 8.31, 33.74], [-0.29, 5.35, 33.62], [0.88, 6.83, 33.55], [-1.86, 8.3, 32.88], [-1.9, 6.83, 31.94], [0.99, 6.83, 31.68], [0.96, 5.36, 30.69], [-1.88, 6.83, 30.13], [-0.64, 5.36, 29.89], [-3.1, 5.36, 29.87], [-2.17, 3.87, 50.62], [1.05, 3.87, 50.6], [2.28, 5.35, 50.36], [-0.56, 3.87, 49.81], [-0.58, 5.35, 48.82], [2.3, 5.35, 48.55], [2.26, 3.87, 47.61], [-0.48, 5.35, 46.94], [0.69, 3.87, 46.85], [-1.84, 3.87, 46.74], [-0.64, 5.35, 45.01], [2.48, 8.3, 44.88], [-2.01, 3.88, 44.84], [0.9, 5.36, 44.09], [0.85, 3.88, 43.13], [-1.88, 3.87, 42.99], [-1.94, 5.35, 42.03], [0.98, 3.87, 41.28], [2.15, 5.35, 41.24], [-0.39, 2.41, 41.11], [0.8, 3.87, 39.37], [-1.75, 3.88, 39.24], [-0.57, 5.35, 39.21], [2.34, 3.88, 38.46], [2.29, 5.36, 37.5], [-0.44, 5.35, 37.36], [-0.5, 3.87, 36.4], [-3.25, 5.35, 35.65], [-2.07, 3.87, 35.61], [1.05, 3.88, 35.48], [2.24, 5.35, 33.74], [-0.29, 2.41, 33.62], [0.88, 3.88, 33.55], [-1.86, 5.34, 32.86], [-1.9, 3.88, 31.9], [0.98, 3.88, 31.67], [0.97, 2.4, 30.68], [-1.88, 3.88, 30.07], [-0.64, 2.39, 29.87], [2.56, 8.29, 29.85]], "largest_force_eV_per_A": 0.052}, "run_times": ["structure search with the learned potential PET-MAD and D3 (220 atoms): 534 s on 16 vCPUs (AMD EPYC).", "r²SCAN+rVV10 potentials and edges of a bulk crystal in our DFT code, 2 runs (8 to 10 atoms): 5 to 7 s each on 16 vCPUs (AMD EPYC, Intel Xeon).", "HSE06 band edges of a bulk crystal in our DFT code (8 atoms): 21 s on 16 vCPUs (AMD EPYC).", "HSE06 band edges of a bulk crystal in our DFT code (10 atoms): 27 s on 16 vCPUs (Intel Xeon).", "r²SCAN+rVV10 relaxation of a slab in our DFT code, 3 runs (60 to 220 atoms): 51 to 225 s each on 16 vCPUs (AMD EPYC, Intel Xeon).", "r²SCAN+rVV10 single point of a slab in our DFT code, 3 runs (60 to 220 atoms): 175 to 453 s each on 16 vCPUs (AMD EPYC, Intel Xeon)."]}